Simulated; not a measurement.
{"material": "Pbcm PbO(100) on P4/ncc Sr₃SiO₅(110)", "family": "junctions of semiconductors and insulators", "design": {"substrate": "Sr3SiO5", "film": "PbO", "fit": 1}, "method": "One abrupt interface between two stoichiometric slabs in vacuum, at 0 K, with the film strained to the substrate. Indices are on the axes of each space group's standard setting. Each crystal was relaxed beforehand in r²SCAN+rVV10 in VASP. The learned potential PET-MAD ranked its faces and endings, and with D3 chose the arrangement, and but for magnetic metals and some other magnets set the film's thinning and inner displacements and each slab's far face, which DFT holds as they are. r²SCAN+rVV10 in our DFT code (PAW, 480 eV, dipole correction) relaxed up to 6 Å on each side of the interface, and the same atoms of each slab alone, for up to three pairs of endings. The values are those of the pair with the highest work of separation less the cost of its two cuts, which is the potential's less what the bare slabs gain in DFT. Band edges are those of the unstrained bulk crystals in HSE06, plus any spin–orbit shift from r²SCAN in VASP, lined up by the atoms' potentials in each slab's middle, and followed to the interface along any field there.", "check_against_measurements": {"summary": "The valence offsets were compared with published measurements on 103 pairs, whatever face was measured, and the conduction offsets on 40, many of them derived from measured gaps. They were 0.91 and 0.93 eV off (root mean square). Half of the valence offsets were within 0.38 eV, but 19 missed by over 1 eV, and the worst by 3.9 eV. Sorted afterwards, those with a face that is said to be made neutral by a partly filled plane, or with a warning of a field, did no better than predicting no change, and those with a gap of over 6 eV were about 1.2 eV off. The work and the dipole are unchecked. About a fifth of the library was added after this comparison: most of its magnets, ordered alloys and semimetals, every crystal of over 24 atoms, and those with Pr, Nd or a noble gas.", "properties": {"valence offset": {"bar": "missed, with a mean error in a change of 0.92 eV, against a bar of 0.35 and 1.76 for predicting no change", "least_change_taken_as_resolved": "0.95 eV"}, "conduction offset": {"bar": "missed, with a mean error in a change of 0.70 eV, against a bar of 0.35 and 1.42 for predicting no change", "least_change_taken_as_resolved": "0.95 eV"}}}, "warnings": ["Only those faces of Sr₃SiO₅ that have small cells were tried, so it may have one of lower energy.", "Nothing tests how far the two crystals would react in time, or whether this interface could be grown. Other faces, endings or oxygen contents can give very different values."], "caution": "Some of these results are doubtful; see the notes after them.", "substrate": {"formula": "Sr3SiO5", "space_group": "P4/ncc", "lattice_lengths_A": [6.902, 6.902, 10.787], "face": "(110)", "cells_in_the_ending": 1, "outer_planes_before_relaxing": "Sr₂O₂, Sr₂ at 0.6 Å, O₄ at 1.2 Å, Sr₄Si₄O₄ at 2.4 Å (the cut goes through a plane of Sr₄O₄, and leaves it partly filled, with Sr₂O₂)", "on_the_relaxed_bare_face": "each element's outermost atom lies at a depth of 0.0 Å for O, 0.2 Å for Sr and 2.3 Å for Si", "hse06_gap_eV": 5.61, "r2scan_rvv10_gap_without_spin_orbit_coupling_eV": 4.64, "spin_orbit_coupling_included": true, "bare_ionisation_energy_eV": 4.78, "bare_electron_affinity_eV": -0.83}, "film": {"formula": "PbO", "space_group": "Pbcm", "lattice_lengths_A": [5.915, 5.502, 4.724], "face": "(100)", "cells_in_the_ending": 1, "outer_planes_before_relaxing": "Pb₂, O₂ at 0.6 Å, O₂ at 2.2 Å, Pb₂ at 2.7 Å", "on_the_relaxed_bare_face": "each element's outermost atom lies at a depth of 0.0 Å for Pb and 0.6 Å for O", "note": "The lattice lengths are the unstrained crystal's, and the bare levels the strained film's.", "hse06_gap_eV": 2.9, "r2scan_rvv10_gap_without_spin_orbit_coupling_eV": 2.45, "spin_orbit_coupling_included": true, "bare_ionisation_energy_eV": 5.48, "bare_electron_affinity_eV": 2.58}, "fit": "4 cells of PbO(100) on 1 of Sr₃SiO₅(110), with [001] along [1-10], in 105.3 Å² and 272 atoms; the film is strained by +3.3% and −2.0% in the plane and +0.0% along its normal", "values": {"valence_offset_eV": -0.12, "conduction_offset_eV": -2.83, "work_of_separation_J_per_m2": 0.52, "shortest_distance_across_A": 2.3, "interface_dipole_eV": 0.58, "alignment": "between types I and II, as the two valence edges are nearly level"}, "standard_errors": {"valence_offset_eV": 0.06, "conduction_offset_eV": 0.06, "interface_dipole_eV": 0.35, "shortest_distance_across_A": 0.04}, "definitions": {"valence_offset_eV": "The film's valence edge less the substrate's.", "conduction_offset_eV": "The film's conduction edge less the substrate's.", "work_of_separation_J_per_m2": "The energy to part the interface into two relaxed slabs, with the film still strained.", "shortest_distance_across_A": "The shortest distance between an atom of the substrate and one of the film.", "interface_dipole_eV": "How far joining raises the film's levels against the substrate's, from where a common vacuum level puts them.", "standard_errors": "Rough allowances for tied endings, a field in a slab, charge in r²SCAN's bands or a semimetal's gap on the k-mesh. They aren't statistical, and leave out the method's own error."}, "search": ["the learned potential PET-MAD, with D3's dispersion, relaxed 32 placings of 2 pairs of endings, and has a work of separation of 0.57 J/m² for this one", "Sr₃SiO₅ ends, before relaxing and in one cell of its face, in Sr₂O₂, Sr₂ at 0.6 Å, O₄ at 1.2 Å, Sr₄Si₄O₄ at 2.4 Å (the cut goes through a plane of Sr₄O₄, and leaves it partly filled, with Sr₂O₂)", "PbO ends, before relaxing and in one cell of its face, in Pb₂, O₂ at 0.6 Å, O₂ at 2.2 Å, Pb₂ at 2.7 Å"], "other_endings": ["in the same DFT with Sr₃SiO₅ ending in Sr, Sr₂O₂ at 0.6 Å, Sr at 1.3 Å, O₄ at 1.8 Å (the cut goes through a plane of Sr₂, and leaves it partly filled, with Sr), which ranks 0.02 J/m² behind: valence offset −0.25 eV, conduction offset −2.96 eV, dipole +1.29 eV and work of separation 0.52 J/m², with a bare ionisation energy of 3.95 eV for Sr₃SiO₅ and Pb–O nearest across (its joined cell's furthest atom, of Sr, moved 0.54 Å; less sure, for states deep in a bare slab's gap)", "another pair of endings ties with the first, in this ranking or in the potential's alone, so its values could have come first"], "bonding": "shortest distance across 2.30 Å (Pb–O, the film's atom first); contacts within 1.17 times their covalent radii and 0.7 Å of both atoms' shortest: Pb–O 1.9 per nm² at 2.30–2.34 Å, O–Sr 3.8 per nm² at 2.84–3.05 Å, Pb–Sr 5.7 per nm² at 3.48–3.67 Å", "structure": {"cell_A": [[9.762, 0.0, 0.0], [0.0, 10.787, 0.0], [0.0, 0.0, 56.0]], "symbols": "Sr Sr O O Sr Sr O O O O O O O O Sr Sr Sr Sr Si Si Si Si O O O O O O O O Sr Sr Sr Sr Sr Sr O O O O Sr Sr O O O O O O O O Sr Sr Sr Sr Si Si Si Si O O O O O O O O Sr Sr Sr Sr Sr Sr O O O O Sr Sr O O O O O O O O Sr Sr Sr Sr Si Si Si Si O O O O O O O O Sr Sr Sr Sr Sr Sr O O O O Sr Sr O O O O O O O O Sr Sr Sr Sr Si Si Si Si O O O O O O O O Sr Sr Sr Sr O O Pb Pb O O O O Pb Pb Pb Pb O O O O Pb Pb Pb Pb O O O O Pb Pb Pb Pb O O O O Pb Pb Pb Pb O O O O Pb Pb Pb Pb O O O O Pb Pb Pb Pb O O O O Pb Pb Pb Pb O O O O Pb Pb Pb Pb O O O O Pb Pb Pb Pb O O O O Pb Pb Pb Pb O O O O Pb Pb Pb Pb O O O O Pb Pb Pb Pb O O O O Pb Pb Pb Pb O O O O Pb Pb Pb Pb O O O O Pb Pb Pb Pb O O O O Pb Pb", "substrate_atoms": 144, "positions_from_the_learned_potential_A": [[7.37, 10.73, 7.26], [7.28, 5.26, 7.27], [6.82, 2.92, 7.09], [7.82, 8.4, 7.08], [4.75, 2.41, 7.59], [0.11, 7.84, 7.59], [9.66, 4.8, 7.91], [5.17, 6.29, 8.09], [4.97, 10.26, 7.89], [9.49, 0.91, 8.11], [3.81, 4.11, 9.12], [8.55, 6.54, 9.48], [6.09, 1.14, 9.52], [1.08, 9.51, 9.14], [1.77, 2.73, 9.47], [3.11, 8.11, 9.47], [7.97, 2.67, 9.33], [6.67, 8.08, 9.3], [4.85, 0.07, 9.39], [9.75, 10.72, 9.37], [0.02, 5.46, 9.38], [4.9, 5.32, 9.36], [1.35, 6.38, 9.61], [6.3, 4.52, 9.71], [8.35, 9.92, 9.72], [3.52, 1.0, 9.63], [4.49, 6.31, 10.61], [9.68, 4.29, 10.52], [0.39, 0.93, 10.62], [4.95, 9.66, 10.49], [9.72, 8.13, 11.18], [4.92, 2.74, 11.18], [2.45, 0.07, 11.84], [7.27, 10.76, 11.81], [7.37, 5.36, 11.81], [2.43, 5.47, 11.83], [2.43, 2.98, 11.81], [7.24, 7.84, 11.85], [7.4, 2.45, 11.85], [2.45, 8.37, 11.81], [0.0, 2.7, 12.45], [4.88, 8.09, 12.45], [5.13, 4.4, 12.98], [0.25, 6.39, 12.98], [9.51, 9.79, 12.98], [4.63, 0.99, 12.98], [8.49, 4.4, 14.01], [3.61, 6.39, 14.01], [1.27, 0.99, 14.01], [6.15, 9.79, 14.01], [6.69, 2.7, 14.26], [7.95, 8.09, 14.26], [3.07, 2.7, 14.26], [1.81, 8.09, 14.26], [0.0, 0.0, 14.26], [4.88, 0.0, 14.26], [4.88, 5.39, 14.26], [0.0, 5.39, 14.26], [6.15, 6.39, 14.5], [1.27, 4.4, 14.5], [3.61, 9.79, 14.5], [8.49, 0.99, 14.5], [9.51, 6.39, 15.53], [4.63, 4.4, 15.53], [5.13, 0.99, 15.53], [0.25, 9.79, 15.53], [4.88, 8.09, 16.07], [0.0, 2.7, 16.07], [7.32, 0.08, 16.7], [2.44, 10.71, 16.7], [2.44, 5.32, 16.7], [7.32, 5.47, 16.7], [7.32, 2.98, 16.7], [2.44, 7.81, 16.7], [2.44, 2.42, 16.7], [7.32, 8.37, 16.7], [4.88, 2.7, 17.33], [0.0, 8.09, 17.33], [0.25, 4.4, 17.86], [5.13, 6.39, 17.86], [4.63, 9.79, 17.86], [9.51, 0.99, 17.86], [3.61, 4.4, 18.89], [8.49, 6.39, 18.89], [6.15, 0.99, 18.89], [1.27, 9.79, 18.89], [1.81, 2.7, 19.14], [3.07, 8.09, 19.14], [7.95, 2.7, 19.14], [6.69, 8.09, 19.14], [4.88, 0.0, 19.14], [0.0, 0.0, 19.14], [0.0, 5.39, 19.14], [4.88, 5.39, 19.14], [1.27, 6.39, 19.39], [6.15, 4.4, 19.39], [8.49, 9.79, 19.39], [3.61, 0.99, 19.39], [4.63, 6.39, 20.41], [9.51, 4.4, 20.41], [0.25, 0.99, 20.41], [5.13, 9.79, 20.41], [9.75, 8.14, 20.95], [4.9, 2.74, 20.95], [2.52, 0.05, 21.54], [7.27, 10.72, 21.58], [7.37, 5.33, 21.58], [2.36, 5.44, 21.54], [2.51, 2.98, 21.56], [7.31, 7.82, 21.61], [7.33, 2.43, 21.61], [2.37, 8.37, 21.56], [0.03, 2.67, 22.24], [4.85, 8.06, 22.24], [5.31, 4.46, 22.79], [0.06, 6.39, 22.71], [9.33, 9.86, 22.79], [4.83, 1.0, 22.72], [8.39, 4.42, 23.89], [3.47, 6.24, 23.61], [1.41, 0.85, 23.61], [6.26, 9.81, 23.9], [6.63, 2.65, 23.96], [8.01, 8.05, 23.96], [3.1, 2.7, 24.02], [1.78, 8.1, 24.01], [0.02, 0.06, 24.02], [4.93, 10.76, 24.0], [4.86, 5.46, 24.02], [9.72, 5.37, 24.0], [5.94, 6.67, 24.3], [1.18, 4.28, 24.07], [3.7, 9.67, 24.05], [8.7, 1.28, 24.3], [0.07, 6.32, 25.3], [4.55, 4.47, 25.27], [4.8, 0.92, 25.3], [0.33, 9.86, 25.26], [5.09, 8.31, 25.91], [9.57, 2.92, 25.89], [2.46, 0.05, 26.05], [2.43, 5.47, 26.05], [2.92, 7.77, 26.19], [1.97, 2.36, 26.2], [2.47, 0.05, 48.92], [0.03, 8.27, 48.92], [2.47, 8.65, 48.39], [0.03, 10.46, 48.38], [0.02, 2.37, 46.76], [2.46, 0.56, 46.76], [0.04, 0.18, 46.22], [2.48, 2.75, 46.22], [2.46, 0.07, 43.0], [0.02, 8.28, 43.01], [2.46, 8.68, 42.46], [0.02, 10.46, 42.45], [0.02, 2.37, 40.84], [2.46, 0.59, 40.84], [0.02, 0.2, 40.29], [2.46, 2.76, 40.29], [2.46, 0.07, 37.09], [0.02, 8.28, 37.09], [2.46, 8.68, 36.54], [0.02, 10.46, 36.54], [0.02, 2.37, 34.93], [2.46, 0.59, 34.92], [0.02, 0.2, 34.38], [2.46, 2.76, 34.38], [2.52, 0.22, 31.09], [0.06, 8.43, 31.22], [2.65, 8.82, 30.8], [0.25, 10.59, 30.59], [0.21, 2.55, 28.83], [2.71, 0.71, 28.82], [9.72, 0.33, 28.47], [2.6, 2.92, 28.36], [2.47, 5.45, 48.92], [0.03, 2.87, 48.92], [2.47, 3.26, 48.39], [0.03, 5.06, 48.38], [0.02, 7.76, 46.76], [2.46, 5.96, 46.76], [0.04, 5.57, 46.22], [2.48, 8.14, 46.22], [2.46, 5.46, 43.0], [0.02, 2.89, 43.01], [2.46, 3.28, 42.46], [0.02, 5.06, 42.45], [0.02, 7.76, 40.84], [2.46, 5.98, 40.84], [0.02, 5.59, 40.29], [2.46, 8.15, 40.29], [2.46, 5.46, 37.09], [0.02, 2.89, 37.09], [2.46, 3.28, 36.54], [0.02, 5.06, 36.54], [0.02, 7.76, 34.93], [2.46, 5.98, 34.92], [0.02, 5.59, 34.38], [2.46, 8.15, 34.38], [2.42, 5.65, 31.11], [0.1, 2.96, 31.07], [2.58, 3.46, 30.83], [0.15, 5.18, 30.65], [0.05, 7.78, 29.05], [2.56, 6.13, 28.85], [9.68, 5.62, 28.5], [2.32, 8.33, 28.41], [7.35, 0.05, 48.92], [4.91, 8.27, 48.92], [7.35, 8.65, 48.39], [4.91, 10.46, 48.38], [4.9, 2.37, 46.76], [7.34, 0.56, 46.76], [4.92, 0.18, 46.22], [7.36, 2.75, 46.22], [7.34, 0.07, 43.0], [4.9, 8.28, 43.01], [7.34, 8.68, 42.46], [4.9, 10.46, 42.45], [4.9, 2.37, 40.84], [7.34, 0.59, 40.84], [4.9, 0.2, 40.29], [7.34, 2.76, 40.29], [7.34, 0.07, 37.09], [4.9, 8.28, 37.09], [7.34, 8.68, 36.54], [4.9, 10.46, 36.54], [4.9, 2.37, 34.93], [7.34, 0.59, 34.92], [4.9, 0.2, 34.38], [7.34, 2.76, 34.38], [7.31, 0.19, 31.21], [4.87, 8.34, 31.06], [7.57, 8.84, 30.58], [5.1, 10.55, 30.63], [5.11, 2.41, 29.09], [7.52, 0.75, 29.05], [5.02, 0.26, 28.48], [7.22, 2.91, 28.5], [7.35, 5.45, 48.92], [4.91, 2.87, 48.92], [7.35, 3.26, 48.39], [4.91, 5.06, 48.38], [4.9, 7.76, 46.76], [7.34, 5.96, 46.76], [4.92, 5.57, 46.22], [7.36, 8.14, 46.22], [7.34, 5.46, 43.0], [4.9, 2.89, 43.01], [7.34, 3.28, 42.46], [4.9, 5.06, 42.45], [4.9, 7.76, 40.84], [7.34, 5.98, 40.84], [4.9, 5.59, 40.29], [7.34, 8.15, 40.29], [7.34, 5.46, 37.09], [4.9, 2.89, 37.09], [7.34, 3.28, 36.54], [4.9, 5.06, 36.54], [4.9, 7.76, 34.93], [7.34, 5.98, 34.92], [4.9, 5.59, 34.38], [7.34, 8.15, 34.38], [7.33, 5.55, 31.21], [4.79, 3.04, 31.25], [7.52, 3.42, 30.58], [5.04, 5.21, 30.61], [5.06, 7.95, 28.79], [7.45, 6.11, 29.03], [4.97, 5.72, 28.47], [7.54, 8.29, 28.47]], "relaxed_positions_A": [[7.37, 10.73, 7.26], [7.28, 5.26, 7.27], [6.82, 2.92, 7.09], [7.82, 8.4, 7.08], [4.75, 2.41, 7.59], [0.11, 7.84, 7.59], [9.66, 4.8, 7.91], [5.17, 6.29, 8.09], [4.97, 10.26, 7.89], [9.49, 0.91, 8.11], [3.81, 4.11, 9.12], [8.55, 6.54, 9.48], [6.09, 1.14, 9.52], [1.08, 9.51, 9.14], [1.77, 2.73, 9.47], [3.11, 8.11, 9.47], [7.97, 2.67, 9.33], [6.67, 8.08, 9.3], [4.85, 0.07, 9.39], [9.75, 10.72, 9.37], [0.02, 5.46, 9.38], [4.9, 5.32, 9.36], [1.35, 6.38, 9.61], [6.3, 4.52, 9.71], [8.35, 9.92, 9.72], [3.52, 1.0, 9.63], [4.49, 6.31, 10.61], [9.68, 4.29, 10.52], [0.39, 0.93, 10.62], [4.95, 9.66, 10.49], [9.72, 8.13, 11.18], [4.92, 2.74, 11.18], [2.45, 0.07, 11.84], [7.27, 10.76, 11.81], [7.37, 5.36, 11.81], [2.43, 5.47, 11.83], [2.43, 2.98, 11.81], [7.24, 7.84, 11.85], [7.4, 2.45, 11.85], [2.45, 8.37, 11.81], [0.0, 2.7, 12.45], [4.88, 8.09, 12.45], [5.13, 4.4, 12.98], [0.25, 6.39, 12.98], [9.51, 9.79, 12.98], [4.63, 0.99, 12.98], [8.49, 4.4, 14.01], [3.61, 6.39, 14.01], [1.27, 0.99, 14.01], [6.15, 9.79, 14.01], [6.69, 2.7, 14.26], [7.95, 8.09, 14.26], [3.07, 2.7, 14.26], [1.81, 8.09, 14.26], [0.0, 0.0, 14.26], [4.88, 0.0, 14.26], [4.88, 5.39, 14.26], [0.0, 5.39, 14.26], [6.15, 6.39, 14.5], [1.27, 4.4, 14.5], [3.61, 9.79, 14.5], [8.49, 0.99, 14.5], [9.51, 6.39, 15.53], [4.63, 4.4, 15.53], [5.13, 0.99, 15.53], [0.25, 9.79, 15.53], [4.88, 8.09, 16.07], [0.0, 2.7, 16.07], [7.32, 0.08, 16.7], [2.44, 10.71, 16.7], [2.44, 5.32, 16.7], [7.32, 5.47, 16.7], [7.32, 2.98, 16.7], [2.44, 7.81, 16.7], [2.44, 2.42, 16.7], [7.32, 8.37, 16.7], [4.88, 2.7, 17.33], [0.0, 8.09, 17.33], [0.25, 4.4, 17.86], [5.13, 6.39, 17.86], [4.63, 9.79, 17.86], [9.51, 0.99, 17.86], [3.61, 4.4, 18.89], [8.49, 6.39, 18.89], [6.15, 0.99, 18.89], [1.27, 9.79, 18.89], [1.81, 2.7, 19.14], [3.07, 8.09, 19.14], [7.95, 2.7, 19.14], [6.69, 8.09, 19.14], [4.88, 0.0, 19.14], [0.0, 0.0, 19.14], [0.0, 5.39, 19.14], [4.88, 5.39, 19.14], [1.27, 6.39, 19.39], [6.15, 4.4, 19.39], [8.49, 9.79, 19.39], [3.61, 0.99, 19.39], [4.63, 6.39, 20.41], [9.51, 4.4, 20.41], [0.25, 0.99, 20.41], [5.13, 9.79, 20.41], [9.75, 8.13, 20.94], [4.89, 2.74, 20.94], [2.52, 0.06, 21.54], [7.28, 10.72, 21.58], [7.37, 5.32, 21.58], [2.37, 5.45, 21.54], [2.51, 2.97, 21.56], [7.32, 7.83, 21.61], [7.33, 2.44, 21.61], [2.38, 8.36, 21.56], [0.03, 2.67, 22.23], [4.85, 8.06, 22.24], [5.3, 4.46, 22.79], [0.07, 6.38, 22.71], [9.35, 9.86, 22.78], [4.82, 1.0, 22.71], [8.39, 4.43, 23.9], [3.47, 6.25, 23.63], [1.42, 0.86, 23.63], [6.26, 9.82, 23.9], [6.62, 2.65, 23.96], [8.03, 8.05, 23.96], [3.11, 2.71, 24.02], [1.78, 8.11, 24.01], [0.02, 0.06, 24.02], [4.92, 10.76, 24.0], [4.86, 5.46, 24.03], [9.72, 5.37, 24.0], [5.94, 6.67, 24.29], [1.18, 4.27, 24.06], [3.71, 9.66, 24.04], [8.7, 1.28, 24.28], [0.09, 6.33, 25.29], [4.55, 4.48, 25.28], [4.79, 0.93, 25.3], [0.32, 9.86, 25.27], [5.1, 8.33, 25.89], [9.57, 2.93, 25.87], [2.46, 0.05, 26.05], [2.43, 5.48, 26.05], [2.93, 7.8, 26.22], [1.96, 2.37, 26.21], [2.42, 0.1, 48.87], [-0.02, 8.32, 48.87], [2.42, 8.7, 48.34], [-0.02, 10.51, 48.34], [-0.03, 2.41, 46.71], [2.41, 0.61, 46.71], [-0.01, 0.23, 46.18], [2.43, 2.8, 46.17], [2.41, 0.11, 42.96], [-0.03, 8.33, 42.96], [2.41, 8.72, 42.41], [-0.03, 10.51, 42.41], [-0.03, 2.42, 40.8], [2.41, 0.63, 40.79], [-0.03, 0.24, 40.25], [2.41, 2.81, 40.24], [2.41, 0.11, 37.04], [-0.03, 8.33, 37.05], [2.41, 8.72, 36.49], [-0.03, 10.51, 36.49], [-0.03, 2.42, 34.88], [2.41, 0.63, 34.88], [-0.03, 0.24, 34.33], [2.41, 2.81, 34.33], [2.52, 0.22, 31.07], [0.06, 8.42, 31.21], [2.66, 8.81, 30.81], [0.26, 10.57, 30.56], [0.23, 2.54, 28.86], [2.72, 0.7, 28.8], [9.72, 0.33, 28.46], [2.6, 2.91, 28.36], [2.42, 5.49, 48.87], [-0.02, 2.92, 48.87], [2.42, 3.31, 48.34], [-0.02, 5.11, 48.34], [-0.03, 7.81, 46.71], [2.41, 6.01, 46.71], [-0.01, 5.62, 46.18], [2.43, 8.19, 46.17], [2.41, 5.51, 42.96], [-0.03, 2.94, 42.96], [2.41, 3.33, 42.41], [-0.03, 5.11, 42.41], [-0.03, 7.81, 40.8], [2.41, 6.03, 40.79], [-0.03, 5.64, 40.25], [2.41, 8.2, 40.24], [2.41, 5.51, 37.04], [-0.03, 2.94, 37.05], [2.41, 3.33, 36.49], [-0.03, 5.11, 36.49], [-0.03, 7.81, 34.88], [2.41, 6.03, 34.88], [-0.03, 5.64, 34.33], [2.41, 8.2, 34.33], [2.41, 5.65, 31.1], [0.11, 2.96, 31.09], [2.57, 3.45, 30.85], [0.15, 5.17, 30.64], [0.03, 7.76, 29.05], [2.54, 6.13, 28.84], [9.67, 5.61, 28.5], [2.31, 8.33, 28.41], [7.3, 0.1, 48.87], [4.86, 8.32, 48.87], [7.3, 8.7, 48.34], [4.86, 10.51, 48.34], [4.85, 2.41, 46.71], [7.29, 0.61, 46.71], [4.87, 0.23, 46.18], [7.31, 2.8, 46.17], [7.29, 0.11, 42.96], [4.85, 8.33, 42.96], [7.29, 8.72, 42.41], [4.85, 10.51, 42.41], [4.85, 2.42, 40.8], [7.29, 0.63, 40.79], [4.85, 0.24, 40.25], [7.29, 2.81, 40.24], [7.29, 0.11, 37.04], [4.85, 8.33, 37.05], [7.29, 8.72, 36.49], [4.85, 10.51, 36.49], [4.85, 2.42, 34.88], [7.29, 0.63, 34.88], [4.85, 0.24, 34.33], [7.29, 2.81, 34.33], [7.31, 0.19, 31.21], [4.87, 8.34, 31.07], [7.58, 8.85, 30.57], [5.11, 10.54, 30.63], [5.12, 2.39, 29.11], [7.53, 0.75, 29.06], [5.03, 0.25, 28.47], [7.2, 2.91, 28.51], [7.3, 5.49, 48.87], [4.86, 2.92, 48.87], [7.3, 3.31, 48.34], [4.86, 5.11, 48.34], [4.85, 7.81, 46.71], [7.29, 6.01, 46.71], [4.87, 5.62, 46.18], [7.31, 8.19, 46.17], [7.29, 5.51, 42.96], [4.85, 2.94, 42.96], [7.29, 3.33, 42.41], [4.85, 5.11, 42.41], [4.85, 7.81, 40.8], [7.29, 6.03, 40.79], [4.85, 5.64, 40.25], [7.29, 8.2, 40.24], [7.29, 5.51, 37.04], [4.85, 2.94, 37.05], [7.29, 3.33, 36.49], [4.85, 5.11, 36.49], [4.85, 7.81, 34.88], [7.29, 6.03, 34.88], [4.85, 5.64, 34.33], [7.29, 8.2, 34.33], [7.32, 5.55, 31.21], [4.78, 3.04, 31.25], [7.52, 3.43, 30.58], [5.04, 5.19, 30.6], [5.05, 7.95, 28.81], [7.44, 6.1, 29.04], [4.95, 5.72, 28.46], [7.53, 8.28, 28.47]], "largest_force_eV_per_A": 0.057}, "notes_on_the_results": {"warnings": ["Sr₃SiO₅'s bare levels, and so the dipole, are those of its partly filled plane, and may be far from a real surface's. So may the line-up, where the crystals hardly bond."]}, "run_times": ["structure search with the learned potential PET-MAD and D3 (272 atoms): 832 s on 16 vCPUs (AMD EPYC).", "r²SCAN+rVV10 potentials and edges of a bulk crystal in our DFT code, 2 runs (8 to 36 atoms): 3 to 10 s each on 16 vCPUs (AMD EPYC).", "HSE06 band edges of a bulk crystal in our DFT code (36 atoms): 8 s on 60 vCPUs (AMD EPYC).", "HSE06 band edges of a bulk crystal in our DFT code (8 atoms): 5 s on 16 vCPUs (AMD EPYC).", "r²SCAN+rVV10 relaxation of a slab in our DFT code, 5 runs (128 to 272 atoms): 164 to 1,567 s each on 16 vCPUs (Intel Xeon).", "r²SCAN+rVV10 single point of a slab in our DFT code, 5 runs (128 to 272 atoms): 73 to 302 s each on 16 vCPUs (AMD EPYC, Intel Xeon)."]}